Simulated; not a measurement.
{"material": "P-62m SrAs(10-10) on R3m MoS₂(0001)", "family": "junctions of semiconductors and insulators", "design": {"substrate": "MoS2 R3m", "film": "SrAs", "fit": 1}, "method": "One abrupt interface between two stoichiometric slabs in vacuum, at 0 K, with the film strained to the substrate. Indices are on the axes of each space group's standard setting. Each crystal was relaxed beforehand in r²SCAN+rVV10 in VASP. The learned potential PET-MAD ranked its faces and endings, and with D3 chose the arrangement, and but for magnetic metals and some other magnets set the film's thinning and inner displacements and each slab's far face, which DFT holds as they are. r²SCAN+rVV10 in our DFT code (PAW, 480 eV, dipole correction) relaxed up to 6 Å on each side of the interface, and the same atoms of each slab alone, for up to three pairs of endings. The values are those of the pair with the highest work of separation less the cost of its two cuts, which is the potential's less what the bare slabs gain in DFT. Band edges are those of the unstrained bulk crystals in HSE06, plus any spin–orbit shift from r²SCAN in VASP, lined up by the atoms' potentials in each slab's middle, and followed to the interface along any field there.", "check_against_measurements": {"summary": "The valence offsets were compared with published measurements on 103 pairs, whatever face was measured, and the conduction offsets on 40, many of them derived from measured gaps. They were 0.91 and 0.93 eV off (root mean square). Half of the valence offsets were within 0.38 eV, but 19 missed by over 1 eV, and the worst by 3.9 eV. Sorted afterwards, those with a face that is said to be made neutral by a partly filled plane, or with a warning of a field, did no better than predicting no change, and those with a gap of over 6 eV were about 1.2 eV off. The work and the dipole are unchecked. About a fifth of the library was added after this comparison: most of its magnets, ordered alloys and semimetals, every crystal of over 24 atoms, and those with Pr, Nd or a noble gas.", "properties": {"valence offset": {"bar": "missed, with a mean error in a change of 0.92 eV, against a bar of 0.35 and 1.76 for predicting no change", "least_change_taken_as_resolved": "0.95 eV"}, "conduction offset": {"bar": "missed, with a mean error in a change of 0.70 eV, against a bar of 0.35 and 1.42 for predicting no change", "least_change_taken_as_resolved": "0.95 eV"}}}, "known_limit": "Our DFT code often warns that a k-mesh, which is shifted off Γ, lacks the crystal's symmetry. For 107 bulk crystals with that warning, the HSE06 gaps were within 0.1 eV of VASP's. Its effect on the slabs is untested.", "warnings": ["Nothing tests how far the two crystals would react in time, or whether this interface could be grown. Other faces, endings or oxygen contents can give very different values."], "caution": "Some of these results are doubtful; see the notes after them.", "substrate": {"formula": "MoS2", "space_group": "R3m", "lattice_lengths_A": [3.178, 3.178, 18.608], "face": "(0001)", "cells_in_the_ending": 1, "outer_planes_before_relaxing": "S, Mo at 1.6 Å", "on_the_relaxed_bare_face": "each element's outermost atom lies at a depth of 0.0 Å for S and 1.6 Å for Mo", "hse06_gap_eV": 1.41, "r2scan_rvv10_gap_without_spin_orbit_coupling_eV": 1.02, "spin_orbit_coupling_included": true, "bare_ionisation_energy_eV": 5.74, "bare_electron_affinity_eV": 4.33}, "film": {"formula": "SrAs", "space_group": "P-62m", "lattice_lengths_A": [8.263, 8.263, 6.242], "face": "(10-10)", "cells_in_the_ending": 1, "outer_planes_before_relaxing": "SrAs₂, Sr at 0.3 Å, Sr₂As₂ at 2.5 Å", "on_the_relaxed_bare_face": "each element's outermost atom lies at a depth of 0.0 Å for Sr and 0.0 Å for As", "note": "The lattice lengths are the unstrained crystal's, and the bare levels the strained film's.", "hse06_gap_eV": 0.57, "r2scan_rvv10_gap_without_spin_orbit_coupling_eV": 0.3, "spin_orbit_coupling_included": true, "bare_ionisation_energy_eV": 3.44, "bare_electron_affinity_eV": 2.87}, "fit": "2 cells of SrAs(10-10) on 12 of MoS₂(0001), with [0001] along [1-210], in 104.9 Å² and 240 atoms; the film is strained by +1.8% and −0.1% in the plane and −0.5% along its normal", "values": {"valence_offset_eV": 0.65, "conduction_offset_eV": -0.19, "work_of_separation_J_per_m2": 0.7, "shortest_distance_across_A": 2.96, "interface_dipole_eV": -1.64, "alignment": "straddling (type I), with the lower conduction edge in SrAs and the higher valence edge in SrAs"}, "standard_errors": {}, "definitions": {"valence_offset_eV": "The film's valence edge less the substrate's.", "conduction_offset_eV": "The film's conduction edge less the substrate's.", "work_of_separation_J_per_m2": "The energy to part the interface into two relaxed slabs, with the film still strained.", "shortest_distance_across_A": "The shortest distance between an atom of the substrate and one of the film.", "interface_dipole_eV": "How far joining raises the film's levels against the substrate's, from where a common vacuum level puts them."}, "search": ["the learned potential PET-MAD, with D3's dispersion, relaxed 32 placings, and has a work of separation of 0.87 J/m² for this one", "MoS₂ ends, before relaxing and in one cell of its face, in S, Mo at 1.6 Å", "SrAs ends, before relaxing and in one cell of its face, in SrAs₂, Sr at 0.3 Å, Sr₂As₂ at 2.5 Å"], "other_endings": [], "bonding": "shortest distance across 2.96 Å (Sr–S, the film's atom first); contacts within 1.17 times their covalent radii and 0.7 Å of both atoms' shortest: Sr–S 11.4 per nm² at 2.96–3.43 Å", "structure": {"cell_A": [[-6.355, 0.0, 0.0], [0.0, -16.511, 0.0], [0.0, 0.0, 64.0]], "symbols": "S Mo S S Mo S S Mo S S Mo S S Mo S S Mo S S Mo S S Mo S S Mo S S Mo S S Mo S S Mo S S Mo S S Mo S S Mo S S Mo S S Mo S S Mo S S Mo S S Mo S S Mo S S Mo S S Mo S S Mo S S Mo S S Mo S S Mo S S Mo S S Mo S S Mo S S Mo S S Mo S S Mo S S Mo S S Mo S S Mo S S Mo S S Mo S S Mo S S Mo S S Mo S S Mo S S Mo S S Mo S S Mo S S Mo S S Mo S S Mo S Sr As As Sr Sr Sr As As Sr As As Sr Sr As As Sr Sr Sr As As Sr As As Sr Sr As As Sr Sr Sr As As Sr As As Sr Sr As As Sr Sr Sr As As Sr As As Sr Sr As As Sr Sr Sr As As Sr As As Sr Sr As As Sr Sr Sr As As Sr As As Sr Sr As As Sr Sr Sr As As Sr As As Sr Sr As As Sr Sr Sr As As Sr As As Sr", "substrate_atoms": 144, "positions_from_the_learned_potential_A": [[-3.18, -12.83, 6.83], [-3.18, -11.0, 8.39], [-3.18, -12.83, 9.94], [-4.77, -13.76, 12.98], [-4.77, -11.92, 14.53], [-4.77, -13.76, 16.09], [-4.77, -11.92, 19.18], [-3.18, -12.84, 20.73], [-4.77, -11.92, 22.29], [-3.18, -12.86, 25.3], [-3.18, -11.02, 26.87], [-3.18, -12.85, 28.41], [-0.0, -12.83, 6.83], [-0.0, -11.0, 8.39], [-0.0, -12.83, 9.94], [-1.59, -13.76, 12.98], [-1.59, -11.92, 14.53], [-1.59, -13.76, 16.09], [-1.59, -11.92, 19.18], [-0.0, -12.84, 20.73], [-1.59, -11.92, 22.29], [-0.0, -12.84, 25.32], [-0.0, -10.98, 26.87], [-6.35, -12.81, 28.39], [-1.59, -10.08, 6.83], [-1.59, -8.25, 8.39], [-1.59, -10.08, 9.94], [-3.18, -11.01, 12.98], [-3.18, -9.17, 14.53], [-3.18, -11.01, 16.09], [-3.18, -9.17, 19.18], [-1.59, -10.09, 20.73], [-3.18, -9.17, 22.29], [-1.59, -10.1, 25.3], [-1.59, -8.26, 26.85], [-1.6, -10.08, 28.42], [-3.18, -7.33, 6.83], [-3.18, -5.5, 8.39], [-3.18, -7.33, 9.94], [-4.77, -8.26, 12.98], [-4.77, -6.42, 14.53], [-4.77, -8.26, 16.09], [-4.77, -6.42, 19.18], [-3.18, -7.34, 20.73], [-4.77, -6.42, 22.29], [-3.18, -7.34, 25.29], [-3.18, -5.51, 26.85], [-3.17, -7.33, 28.41], [-4.77, -10.08, 6.83], [-4.77, -8.25, 8.39], [-4.77, -10.08, 9.94], [0.0, -11.01, 12.98], [-0.0, -9.17, 14.53], [-6.36, -11.01, 16.09], [0.0, -9.17, 19.18], [-4.77, -10.09, 20.73], [-6.36, -9.17, 22.29], [-4.76, -10.1, 25.3], [-4.76, -8.26, 26.85], [-4.76, -10.08, 28.42], [-0.0, -7.33, 6.83], [-0.0, -5.5, 8.39], [-0.0, -7.33, 9.94], [-1.59, -8.26, 12.98], [-1.59, -6.42, 14.53], [-1.59, -8.26, 16.09], [-1.59, -6.42, 19.18], [-0.0, -7.34, 20.73], [-1.59, -6.42, 22.29], [-6.35, -7.35, 25.28], [-0.0, -5.52, 26.85], [-6.35, -7.37, 28.41], [-1.59, -4.58, 6.83], [-1.59, -2.74, 8.39], [-1.59, -4.58, 9.94], [-3.18, -5.5, 12.98], [-3.18, -3.67, 14.53], [-3.18, -5.5, 16.09], [-3.18, -3.67, 19.18], [-1.59, -4.59, 20.73], [-3.18, -3.67, 22.29], [-1.59, -4.58, 25.29], [-1.57, -2.76, 26.87], [-1.59, -4.6, 28.41], [-3.18, -1.83, 6.83], [-3.18, -16.5, 8.39], [-3.18, -1.82, 9.94], [-4.77, -2.75, 12.98], [-4.77, -0.92, 14.53], [-4.77, -2.75, 16.09], [-4.77, -0.92, 19.18], [-3.18, -1.83, 20.73], [-4.77, -0.92, 22.29], [-3.18, -1.83, 25.33], [-3.18, -16.5, 26.91], [-3.18, -1.87, 28.4], [-4.77, -4.58, 6.83], [-4.77, -2.74, 8.39], [-4.77, -4.58, 9.94], [0.0, -5.5, 12.98], [-0.0, -3.67, 14.53], [-6.36, -5.5, 16.09], [0.0, -3.67, 19.18], [-4.77, -4.59, 20.73], [-6.36, -3.67, 22.29], [-4.77, -4.58, 25.29], [-4.78, -2.76, 26.87], [-4.77, -4.6, 28.4], [-0.0, -1.83, 6.83], [-0.0, -16.5, 8.39], [-0.0, -1.82, 9.94], [-1.59, -2.75, 12.98], [-1.59, -0.92, 14.53], [-1.59, -2.75, 16.09], [-1.59, -0.92, 19.18], [-0.0, -1.83, 20.73], [-1.59, -0.92, 22.29], [-0.0, -1.82, 25.32], [-0.0, -0.01, 26.91], [-0.0, -1.86, 28.45], [-1.59, -15.58, 6.83], [-1.59, -13.75, 8.39], [-1.59, -15.58, 9.94], [-3.18, 0.0, 12.98], [-3.18, -14.68, 14.53], [-3.18, -16.51, 16.09], [-3.18, -14.68, 19.18], [-1.59, -15.59, 20.73], [-3.18, -14.68, 22.29], [-1.59, -15.61, 25.34], [-1.6, -13.77, 26.88], [-1.58, -15.59, 28.49], [-4.77, -15.58, 6.83], [-4.77, -13.75, 8.39], [-4.77, -15.58, 9.94], [-0.0, 0.0, 12.98], [-0.0, -14.68, 14.53], [-6.36, -16.51, 16.09], [0.0, -14.68, 19.18], [-4.77, -15.59, 20.73], [-6.36, -14.68, 22.29], [-4.77, -15.61, 25.34], [-4.75, -13.77, 26.87], [-4.77, -15.59, 28.49], [-0.02, -9.9, 57.17], [-1.95, -15.89, 57.09], [-4.46, -15.89, 57.09], [-3.2, -13.2, 56.93], [-3.2, -9.2, 54.74], [-0.02, -14.68, 54.82], [-1.28, -11.74, 54.91], [-5.11, -11.74, 54.91], [-3.2, -13.0, 52.61], [-1.9, -7.59, 52.44], [-4.5, -7.6, 52.44], [-0.02, -10.26, 52.28], [-0.02, -14.38, 50.23], [-1.9, -11.72, 50.07], [-4.5, -11.73, 50.07], [-3.2, -8.88, 49.9], [-3.2, -13.3, 47.7], [-0.02, -10.53, 47.7], [-1.28, -7.6, 47.7], [-5.12, -7.6, 47.7], [-3.2, -8.88, 45.49], [-1.9, -11.72, 45.32], [-4.5, -11.73, 45.32], [-0.02, -14.38, 45.16], [-0.02, -10.25, 43.11], [-1.9, -15.85, 42.95], [-4.5, -15.85, 42.95], [-3.2, -13.0, 42.78], [-3.2, -9.17, 40.58], [-0.02, -14.66, 40.58], [-1.28, -11.73, 40.58], [-5.12, -11.73, 40.58], [-3.2, -13.0, 38.37], [-1.9, -7.59, 38.21], [-4.5, -7.6, 38.2], [-0.02, -10.26, 38.04], [-0.02, -14.38, 35.99], [-1.9, -11.72, 35.83], [-4.5, -11.73, 35.83], [-3.2, -8.88, 35.66], [-3.2, -13.46, 33.68], [-0.02, -10.48, 33.5], [-1.27, -7.59, 33.32], [-5.13, -7.59, 33.32], [-3.2, -8.98, 31.08], [-2.01, -11.74, 31.48], [-4.39, -11.74, 31.47], [-0.02, -14.11, 31.04], [-0.02, -1.64, 57.17], [-1.95, -7.63, 57.09], [-4.46, -7.63, 57.09], [-3.2, -4.94, 56.93], [-3.2, -0.94, 54.74], [-0.02, -6.43, 54.82], [-1.28, -3.48, 54.91], [-5.11, -3.48, 54.91], [-3.2, -4.75, 52.61], [-1.9, -15.85, 52.44], [-4.5, -15.85, 52.44], [-0.02, -2.0, 52.28], [-0.02, -6.13, 50.23], [-1.9, -3.46, 50.07], [-4.5, -3.47, 50.07], [-3.2, -0.62, 49.9], [-3.2, -5.04, 47.7], [-0.02, -2.28, 47.7], [-1.28, -15.85, 47.7], [-5.12, -15.85, 47.7], [-3.2, -0.62, 45.49], [-1.9, -3.47, 45.32], [-4.5, -3.47, 45.32], [-0.02, -6.13, 45.16], [-0.02, -2.0, 43.11], [-1.9, -7.59, 42.95], [-4.5, -7.6, 42.95], [-3.2, -4.75, 42.78], [-3.2, -0.91, 40.58], [-0.02, -6.4, 40.58], [-1.28, -3.47, 40.58], [-5.12, -3.47, 40.58], [-3.2, -4.75, 38.37], [-1.9, -15.85, 38.21], [-4.5, -15.85, 38.2], [-0.02, -2.0, 38.04], [-0.02, -6.13, 35.99], [-1.9, -3.46, 35.83], [-4.5, -3.47, 35.83], [-3.2, -0.62, 35.66], [-3.2, -5.2, 33.63], [-0.02, -2.2, 33.58], [-1.27, -15.86, 33.4], [-5.12, -15.86, 33.4], [-3.19, -0.53, 31.06], [-2.03, -3.32, 31.55], [-4.37, -3.31, 31.54], [-0.02, -5.66, 30.96]], "relaxed_positions_A": [[-3.18, -12.83, 6.83], [-3.18, -11.0, 8.39], [-3.18, -12.83, 9.94], [-4.77, -13.76, 12.98], [-4.77, -11.92, 14.53], [-4.77, -13.76, 16.09], [-4.77, -11.92, 19.18], [-3.18, -12.84, 20.73], [-4.77, -11.92, 22.29], [-3.18, -12.86, 25.34], [-3.18, -11.02, 26.9], [-3.18, -12.84, 28.47], [-0.0, -12.83, 6.83], [-0.0, -11.0, 8.39], [-0.0, -12.83, 9.94], [-1.59, -13.76, 12.98], [-1.59, -11.92, 14.53], [-1.59, -13.76, 16.09], [-1.59, -11.92, 19.18], [0.0, -12.84, 20.73], [-1.59, -11.92, 22.29], [-0.0, -12.84, 25.35], [-0.0, -10.99, 26.91], [-6.36, -12.81, 28.45], [-1.59, -10.08, 6.83], [-1.59, -8.25, 8.39], [-1.59, -10.08, 9.94], [-3.18, -11.01, 12.98], [-3.18, -9.17, 14.53], [-3.18, -11.01, 16.09], [-3.18, -9.17, 19.18], [-1.59, -10.09, 20.73], [-3.18, -9.17, 22.29], [-1.59, -10.11, 25.33], [-1.59, -8.27, 26.86], [-1.6, -10.08, 28.45], [-3.18, -7.33, 6.83], [-3.18, -5.5, 8.39], [-3.18, -7.33, 9.94], [-4.77, -8.26, 12.98], [-4.77, -6.42, 14.53], [-4.77, -8.26, 16.09], [-4.77, -6.42, 19.18], [-3.18, -7.34, 20.73], [-4.77, -6.42, 22.29], [-3.18, -7.35, 25.31], [-3.18, -5.5, 26.85], [-3.18, -7.34, 28.42], [-4.77, -10.08, 6.83], [-4.77, -8.25, 8.39], [-4.77, -10.08, 9.94], [0.0, -11.01, 12.98], [0.0, -9.17, 14.53], [-6.36, -11.01, 16.09], [0.0, -9.17, 19.18], [-4.77, -10.09, 20.73], [-6.36, -9.17, 22.29], [-4.77, -10.11, 25.33], [-4.77, -8.27, 26.86], [-4.76, -10.08, 28.45], [-0.0, -7.33, 6.83], [-0.0, -5.5, 8.39], [-0.0, -7.33, 9.94], [-1.59, -8.26, 12.98], [-1.59, -6.42, 14.53], [-1.59, -8.26, 16.09], [-1.59, -6.42, 19.18], [0.0, -7.34, 20.73], [-1.59, -6.42, 22.29], [-6.36, -7.35, 25.31], [-0.0, -5.51, 26.86], [-6.36, -7.36, 28.43], [-1.59, -4.58, 6.83], [-1.59, -2.74, 8.39], [-1.59, -4.58, 9.94], [-3.18, -5.5, 12.98], [-3.18, -3.67, 14.53], [-3.18, -5.5, 16.09], [-3.18, -3.67, 19.18], [-1.59, -4.59, 20.73], [-3.18, -3.67, 22.29], [-1.59, -4.58, 25.31], [-1.58, -2.78, 26.9], [-1.59, -4.61, 28.44], [-3.18, -1.83, 6.83], [-3.18, -16.5, 8.39], [-3.18, -1.82, 9.94], [-4.77, -2.75, 12.98], [-4.77, -0.92, 14.53], [-4.77, -2.75, 16.09], [-4.77, -0.92, 19.18], [-3.18, -1.83, 20.73], [-4.77, -0.92, 22.29], [-3.18, -1.83, 25.36], [-3.18, -16.51, 26.94], [-3.18, -1.87, 28.45], [-4.77, -4.58, 6.83], [-4.77, -2.74, 8.39], [-4.77, -4.58, 9.94], [0.0, -5.5, 12.98], [0.0, -3.67, 14.53], [-6.36, -5.5, 16.09], [0.0, -3.67, 19.18], [-4.77, -4.59, 20.73], [-6.36, -3.67, 22.29], [-4.77, -4.58, 25.31], [-4.78, -2.78, 26.9], [-4.77, -4.61, 28.44], [-0.0, -1.83, 6.83], [-0.0, -16.5, 8.39], [-0.0, -1.82, 9.94], [-1.59, -2.75, 12.98], [-1.59, -0.92, 14.53], [-1.59, -2.75, 16.09], [-1.59, -0.92, 19.18], [0.0, -1.83, 20.73], [-1.59, -0.92, 22.29], [-0.0, -1.83, 25.35], [-0.0, -0.02, 26.95], [-0.0, -1.88, 28.49], [-1.59, -15.58, 6.83], [-1.59, -13.75, 8.39], [-1.59, -15.58, 9.94], [-3.18, 0.0, 12.98], [-3.18, -14.68, 14.53], [-3.18, -16.51, 16.09], [-3.18, -14.68, 19.18], [-1.59, -15.59, 20.73], [-3.18, -14.68, 22.29], [-1.59, -15.62, 25.39], [-1.6, -13.76, 26.9], [-1.59, -15.59, 28.51], [-4.77, -15.58, 6.83], [-4.77, -13.75, 8.39], [-4.77, -15.58, 9.94], [0.0, 0.0, 12.98], [0.0, -14.68, 14.53], [-6.36, -16.51, 16.09], [0.0, -14.68, 19.18], [-4.77, -15.59, 20.73], [-6.36, -14.68, 22.29], [-4.77, -15.62, 25.39], [-4.76, -13.76, 26.9], [-4.78, -15.59, 28.51], [-0.02, -9.87, 57.22], [-1.94, -15.86, 57.14], [-4.46, -15.86, 57.15], [-3.2, -13.18, 56.98], [-3.2, -9.17, 54.8], [-0.02, -14.66, 54.87], [-1.28, -11.71, 54.96], [-5.11, -11.71, 54.96], [-3.2, -12.98, 52.67], [-1.9, -7.57, 52.5], [-4.49, -7.57, 52.5], [-0.02, -10.23, 52.34], [-0.02, -14.36, 50.28], [-1.9, -11.7, 50.12], [-4.49, -11.7, 50.13], [-3.2, -8.85, 49.96], [-3.2, -13.27, 47.75], [-0.02, -10.51, 47.75], [-1.28, -7.57, 47.75], [-5.12, -7.57, 47.75], [-3.2, -8.85, 45.55], [-1.9, -11.7, 45.38], [-4.49, -11.7, 45.38], [-0.02, -14.36, 45.22], [-0.02, -10.23, 43.16], [-1.9, -15.82, 43.0], [-4.49, -15.83, 43.01], [-3.2, -12.98, 42.84], [-3.2, -9.14, 40.63], [-0.02, -14.63, 40.63], [-1.28, -11.7, 40.63], [-5.12, -11.7, 40.63], [-3.2, -12.98, 38.43], [-1.9, -7.57, 38.26], [-4.49, -7.57, 38.26], [-0.02, -10.23, 38.1], [-0.02, -14.36, 36.04], [-1.9, -11.7, 35.88], [-4.49, -11.7, 35.89], [-3.2, -8.85, 35.72], [-3.2, -13.36, 33.65], [-0.02, -10.49, 33.49], [-1.27, -7.56, 33.37], [-5.12, -7.56, 33.37], [-3.2, -9.0, 31.16], [-1.97, -11.76, 31.36], [-4.42, -11.76, 31.36], [-0.02, -14.14, 31.1], [-0.02, -1.62, 57.22], [-1.94, -7.6, 57.14], [-4.46, -7.6, 57.15], [-3.2, -4.92, 56.98], [-3.2, -0.92, 54.8], [-0.02, -6.4, 54.87], [-1.28, -3.46, 54.96], [-5.11, -3.46, 54.96], [-3.2, -4.72, 52.67], [-1.9, -15.82, 52.5], [-4.49, -15.83, 52.5], [-0.02, -1.97, 52.34], [-0.02, -6.1, 50.28], [-1.9, -3.44, 50.12], [-4.49, -3.45, 50.13], [-3.2, -0.6, 49.96], [-3.2, -5.02, 47.75], [-0.02, -2.25, 47.75], [-1.28, -15.83, 47.75], [-5.12, -15.83, 47.75], [-3.2, -0.6, 45.55], [-1.9, -3.44, 45.38], [-4.49, -3.45, 45.38], [-0.02, -6.1, 45.22], [-0.02, -1.97, 43.16], [-1.9, -7.57, 43.0], [-4.49, -7.57, 43.01], [-3.2, -4.72, 42.84], [-3.2, -0.89, 40.63], [-0.02, -6.38, 40.63], [-1.28, -3.44, 40.63], [-5.12, -3.44, 40.63], [-3.2, -4.72, 38.43], [-1.9, -15.82, 38.26], [-4.49, -15.83, 38.26], [-0.02, -1.97, 38.1], [-0.02, -6.1, 36.04], [-1.9, -3.44, 35.88], [-4.49, -3.45, 35.89], [-3.2, -0.6, 35.72], [-3.2, -5.1, 33.62], [-0.02, -2.18, 33.57], [-1.28, -15.82, 33.47], [-5.12, -15.82, 33.47], [-3.2, -0.53, 31.17], [-1.99, -3.29, 31.46], [-4.4, -3.29, 31.46], [-0.02, -5.66, 31.03]], "largest_force_eV_per_A": 0.07}, "notes_on_the_results": {"warnings": ["The slab of SrAs carries a field, by which its levels are put 0.18 eV higher at the interface than in its middle. The values are less sure for that.", "The joined cell has next to no gap in r²SCAN, so the offsets depend on how the states there are filled."]}, "run_times": ["structure search with the learned potential PET-MAD and D3 (240 atoms): 247 s on 16 vCPUs (Intel Xeon).", "r²SCAN+rVV10 potentials and edges of a bulk crystal in our DFT code, 2 runs (3 to 12 atoms): 8 to 9 s each on 16 vCPUs (AMD EPYC).", "HSE06 band edges of a bulk crystal in our DFT code, 2 runs (3 to 12 atoms): 17 to 22 s each on 16 vCPUs (AMD EPYC).", "r²SCAN+rVV10 relaxation of a slab in our DFT code (240 atoms): 1,471 s on 60 vCPUs (AMD EPYC).", "r²SCAN+rVV10 single point of a slab in our DFT code (240 atoms): 645 s on 60 vCPUs (AMD EPYC).", "r²SCAN+rVV10 relaxation of a slab in our DFT code, 2 runs (96 to 144 atoms): 226 to 540 s each on 16 vCPUs (Intel Xeon).", "r²SCAN+rVV10 single point of a slab in our DFT code, 2 runs (96 to 144 atoms): 97 to 156 s each on 16 vCPUs (AMD EPYC)."]}